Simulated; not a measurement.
{"formula": "YPt2O4", "space_group": "I4_1/a", "property": "Bader charges", "method": {"name": "r²SCAN, with Bader's analysis of the density", "program": "our DFT code", "known_error": "In our tests on over 100 crystals, our DFT code's and VASP's mean charges of an element differed by 0.01 e in the median, and by about 0.3 e at most, in perchlorates, where our DFT code's match a calculation with all the electrons."}, "notes": ["A Bader charge is not an oxidation state: in a salt it's usually smaller, and in an alloy it also counts how the atoms share the space.", "Our own script averages the atoms' charges, and gives any maximum of the density on a bond between two like atoms of a non-metal or metalloid to those atoms.", "Electrons between the atoms, as in an electride, count as an atom's unless the density has a maximum there.", "The values leave out spin–orbit coupling."], "structure": {"origin_choice": 2, "cell": {"a": 5.781, "c": 10.075}, "sites": [["Y", "4a", 0, 0.25, 0.125], ["Pt", "8d", 0, 0, 0.5], ["O", "16f", 0.1603, 0.0602, 0.3243]], "relaxed_in": "r²SCAN", "starting_structure": "a guess, made by putting other elements into another crystal's structure, and relaxing or resizing it with learned potentials"}, "values": {"mean_charges_e": {"Y": 2.29, "Pt": 1.03, "O": -1.09}, "mean_basin_volumes_Å3": {"Y": 11.9, "Pt": 14.9, "O": 10.6}}, "ground_state": {"method": "r²SCAN", "program": "our DFT code", "energy_above_hull_meV_per_atom": 18, "magnetic_order": "none"}, "notes_on_the_results": {"notes": ["The remaining notes are on the crystal's structure and ground state.", "Spin–orbit coupling takes the ground state's density of states at the Fermi level from 0.28 to 0.22 per eV per atom."]}, "run_times": {"this_property": ["Our DFT code, r²SCAN single point with Bader charges (14 atoms, 576 k-points): 9 s on 16 vCPUs (AMD EPYC)."]}}